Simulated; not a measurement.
{"formula": "Fr3TlCl4", "space_group": "P2/c", "property": "orbital make-up of the electronic states", "method": {"name": "r²SCAN+rVV10, with Löwdin's projections of the states", "program": "our DFT code", "known_error": "In our tests on 61 crystals, our DFT code and VASP agreed within 0.05 eV on a centre and 1 point on a share nine times in ten, but another choice of orbitals often changes a share by 10 to 60% of itself, and typically moves a centre by 0.1 eV, or by 0.3 for an early metal's d and 0.7 for a metal's p."}, "notes": ["Our DFT code projects the states on free atoms' orbitals, made orthogonal by Löwdin's method, and our own script averages over energy, so counts and shares are approximate.", "A shell's centre is the mean energy of the middle 80% of its filled states, over all its element's atoms, and its marks are the means around their 10% and 90% points. Its count includes its share of the bonds, so a formally empty shell has one too.", "Energies are from the valence-band top, and states are counted down to −17 eV. A shell may have gaps between its marks, so its centre is a mean and needn't be a level. Weight in a distant band can pull a mark far out, and the centre too.", "The shares of the highest filled and the lowest empty state are means over any states that are degenerate with them. Those within 0.3 eV can differ, since a flatter band nearby can outweigh that state.", "These states are calculated without spin–orbit coupling, which would split Tl 6p.", "The remaining notes are on the crystal's structure and ground state.", "Nearly all the compounds of Fr from which the hull is built are copies of like elements' compounds, so a missing competing phase is likelier than usual.", "Without spin–orbit coupling, the gap in r²SCAN+rVV10 of a halide of Tl or Pb is typically about 10% too narrow.", "With spin–orbit coupling a gap in r²SCAN+rVV10 is usually too narrow, so it needn't be nearer the real one than the gap without."], "caution": "Some of these results are doubtful; see the notes after them.", "structure": {"cell": {"a": 8.448, "b": 9.784, "c": 8.413, "beta": 109.74}, "sites": [["Fr", "2e", 0, 0.1222, 0.25], ["Fr", "2e", 0, 0.6304, 0.25], ["Fr", "2f", 0.5, 0.3733, 0.25], ["Tl", "2f", 0.5, 0.8807, 0.25], ["Cl", "4g", 0.2569, 0.3638, 0.511], ["Cl", "4g", 0.2749, 0.1117, -0.0005]], "relaxed_in": "r²SCAN+rVV10", "starting_structure": "a guess, made by putting other elements into another crystal's structure, with its cell estimated from like compounds, by learned potentials and a fit to DFT's volumes"}, "values": {"filled_shells": {"Tl 6s": {"electrons_per_atom": 2.0, "centre_eV": -3.01, "lower_mark_eV": -3.7, "upper_mark_eV": -0.1}, "Tl 6p": {"electrons_per_atom": 0.7, "centre_eV": null, "lower_mark_eV": null, "upper_mark_eV": -1.2}, "Cl 3p": {"electrons_per_atom": 5.7, "centre_eV": -1.09, "lower_mark_eV": -2.0, "upper_mark_eV": -0.6}}, "shares_within_0.3_eV_of_the_valence_band_top_percent": {"Cl 3p": 72, "Tl 6s": 25, "the rest": 3}, "shares_within_0.3_eV_of_the_conduction_band_bottom_percent": {"Tl 6p": 50, "Cl 3p": 5, "Tl 6s": 1, "the rest": 44}, "shares_of_the_highest_filled_state_percent": {"Cl 3p": 72, "Tl 6s": 25, "the rest": 3}, "shares_of_the_lowest_empty_state_percent": {"Tl 6p": 49, "Cl 3p": 5, "the rest": 46}}, "ground_state": {"method": "r²SCAN+rVV10", "program": "our DFT code", "energy_above_hull_meV_per_atom": 58, "magnetic_order": "none"}, "notes_on_the_results": {"notes": ["Part of Tl 6p lies far down, among the s bands, which pull its lower mark down to −13.4 eV, and can pull its centre too, which comes out at −3.45 eV, so neither is given as a value.", "The rest of the states lies in shells that aren't named, such as most elements' outer s, or in no orbital, as between the atoms. At the conduction-band bottom it is so large that the named shells are a poor description. Most metals' empty p shells aren't projected on, so their neighbours' counts and shares take in part of that weight."]}, "run_times": {"this_property": ["Our DFT code, r²SCAN+rVV10 single point with density of states (16 atoms, 48 k-points, 294-point k-mesh for the density of states): 72 s on 16 vCPUs (Intel Xeon)."]}}